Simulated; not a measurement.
{"formula": "Hf6CuC4", "space_group": "Cmcm", "property": "Bader charges", "method": {"name": "r²SCAN, with Bader's analysis of the density", "program": "our DFT code", "known_error": "In our tests on over 100 crystals, our DFT code's and VASP's mean charges of an element differed by 0.01 e in the median, and by about 0.3 e at most, in perchlorates, where our DFT code's match a calculation with all the electrons."}, "notes": ["Sites are numbered by element in the order of the structure's list, and are given only where an element's atoms differ by 0.05 e or more.", "A Bader charge is not an oxidation state: in a salt it's usually smaller, and in an alloy it also counts how the atoms share the space.", "Our own script averages the atoms' charges, and gives any maximum of the density on a bond between two like atoms of a non-metal or metalloid to those atoms.", "Electrons between the atoms, as in an electride, count as an atom's unless the density has a maximum there.", "The values leave out spin–orbit coupling."], "structure": {"cell": {"a": 3.314, "b": 10.983, "c": 17.286}, "sites": [["Hf", "4a", 0, 0, 0], ["Hf", "4c", 0, 0.1578, 0.25], ["Hf", "8f", 0, 0.2751, 0.5788], ["Hf", "8f", 0, 0.4609, 0.1533], ["Cu", "4c", 0, 0.8409, 0.25], ["C", "8f", 0, 0.0898, 0.1225], ["C", "8f", 0, 0.3615, 0.0403]], "relaxed_in": "r²SCAN", "starting_structure": "a guess, made by putting other elements into another crystal's structure, and relaxing or resizing it with learned potentials"}, "values": {"mean_charges_e": {"Hf": 1.75, "Cu": -1.83, "C": -2.17}, "charges_of_unlike_sites_e": {"Hf1": 1.99, "Hf2": 1.28, "Hf3": 1.95, "Hf4": 1.67}, "mean_basin_volumes_Å3": {"Hf": 13.1, "Cu": 21.8, "C": 14.2}}, "ground_state": {"method": "r²SCAN", "program": "our DFT code", "energy_above_hull_meV_per_atom": 1, "magnetic_order": "none"}, "run_times": {"this_property": ["Our DFT code, r²SCAN single point with Bader charges (22 atoms, 300 k-points): 79 s on 16 vCPUs (Intel Xeon)."]}}